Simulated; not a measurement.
{"formula": "V2S", "space_group": "P4/nmm", "property": "altermagnetism and spin splitting", "method": {"name": "r²SCAN+rVV10", "program": "dft", "known_error": "Its classing of a given order agreed with a second analysis for all 137 antiferromagnets in our tests, so it is as sure as the calculated order and structure."}, "caution": "The crystal's structure or ground state is in some doubt; see the notes after the results.", "structure": {"origin_choice": 2, "cell": {"a": 3.075, "c": 9.043}, "sites": [["V", "2c", 0.25, 0.25, 0.0757], ["V", "2c", 0.25, 0.25, 0.7545], ["S", "2c", 0.25, 0.25, 0.3511]], "relaxed_in": "r²SCAN+rVV10", "starting_structure": "a guess, made by putting other elements into a structure that a learned potential had relaxed, and scaling its cell"}, "values": {"is_altermagnet": false, "largest_spin_moment_within_a_sphere_μB": 0.62}, "ground_state": {"method": "r²SCAN+rVV10", "program": "dft", "energy_above_hull_meV_per_atom": 151, "magnetic_order": "antiferromagnetic", "kind_of_order_is_decided_in_this_method": false}, "notes_on_the_results": {"notes": ["In the calculated order, spins are parallel out to 2.57 Å, and opposed in all of the V1–V2 pairs at 2.66 Å and in all at 2.90 Å. An element's sites are numbered as they come in the structure. The real crystal's pattern can be another.", "It isn't an altermagnet, since a translation takes one spin's atoms to the other's, which makes the two spins' bands the same at every k-point. None of the orders that were searched is one.", "The remaining notes are on the crystal's structure and ground state.", "The magnetic order is undecided, since the lowest states are too close to rank with confidence. DFT often gives a metal weak moments that the real one lacks, so this one's may not be real."]}}